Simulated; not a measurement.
{"formula": "Y2Ag3Si", "space_group": "Fmmm", "property": "electric field gradients and quadrupole couplings", "method": {"name": "r²SCAN", "program": "dft", "known_error": "In our tests on 74 crystals, 83 quadrupole couplings of various elements lay typically 10% from the measured ones, and within 25% four times in five, though small ones can be far off."}, "notes": ["The gradients are for atoms at rest. Vzz is the tensor's principal value of largest size. A site's number counts its element's sites in the structure's order."], "caution": "Some of these results are doubtful; see the notes after them.", "structure": {"cell": {"a": 7.168, "b": 9.083, "c": 15.75}, "sites": [["Y", "8f", 0.25, 0.25, 0.25], ["Y", "8g", 0.2425, 0, 0], ["Ag", "8i", 0, 0, 0.1727], ["Ag", "16m", 0, 0.2413, 0.4142], ["Si", "8i", 0, 0, 0.3351]], "relaxed_in": "r²SCAN", "starting_structure": "a guess, made by putting other elements into a known structure and scaling its cell"}, "values": {"sites": {"Y1": {"Vzz_1e21_V_per_m2": -1.94, "asymmetry": 0.3}, "Y2": {"Vzz_1e21_V_per_m2": 1.68, "asymmetry": 0.72}, "Ag1": {"Vzz_1e21_V_per_m2": 12.5, "asymmetry": 0.21, "Vzz_axis": "along a"}, "Ag2": {"Vzz_1e21_V_per_m2": 15.4, "asymmetry": 0.19, "Vzz_axis": "along a"}, "Si": {"Vzz_1e21_V_per_m2": 0.87, "asymmetry": 0.38}}}, "ground_state": {"method": "r²SCAN", "program": "dft", "energy_above_hull_meV_per_atom": 87, "magnetic_order": "none"}, "notes_on_the_results": {"notes": ["By Löwdin's projections, Ag1's d orbitals hold 9.75 electrons, and dxy + dx²−y² − (dxz + dyz)/2 − dz² is −0.05, with z along the axis of Vzz; Ag2's d orbitals hold 9.75 electrons, and dxy + dx²−y² − (dxz + dyz)/2 − dz² is −0.03, with z along the axis of Vzz. These counts move charge from anions to cations, so they compare only between sites with like neighbours, and to about 0.03 electron. A positive imbalance makes Vzz more positive, but uneven p orbitals, which aren't counted, often outweigh it.", "At Y1, Y2 and Si, a coarser mesh of k-points may change the gradient by up to a quarter, or by 0.04 × 10²¹ V/m² where it is small."]}, "run_times": {"this_property": ["r²SCAN single point with electric field gradients, 2 runs (12 atoms): 9 s (384 k-points) and 14 s (720 k-points) on 16 vCPUs (AMD EPYC).", "r²SCAN single point (12 atoms, 384 k-points): 12 s on 16 vCPUs (AMD EPYC).", "Together these used 9.3 vCPU-minutes."]}}